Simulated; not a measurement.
{"formula": "Ba2Nb2O7", "space_group": "Cmc2_1", "property": "lattice thermal conductivity", "of": {"temperature_K": 300}, "method": {"name": "the phonons' Boltzmann equation with three-phonon, four-phonon and isotope scattering, and wave-like tunnelling between branches, on forces from r²SCAN", "program": "The DFT code, phono3py 4.13 and FourPhonon 1.3, with our own scripts for the force constants", "known_error": "In our test of r²SCAN near 300 K on 44 crystals that are bonded in three dimensions, it lay typically 13% above single crystals' measured values and 50% above polycrystals', and one in ten was off by a factor of 2."}, "notes": ["The crystal is taken as perfectly ordered, and any mixing of its elements on one kind of site, as in a solid solution, would usually lower the conductivity, and greatly if their masses differ widely.", "The conductivity is a mean over directions, for the perfect lattice as it is at 0 K, whether or not that survives to this temperature.", "The force constants were fitted to the forces in 70 randomly displaced supercells, with Born charges found by perturbation theory with r²SCAN.", "The strongest bonds set the cubic forces' share, which says little of a loosely held atom.", "The carriers' medians are weighted by the heat that each mode carries, and that of the free path needn't be the product of the other two. These medians follow whichever modes still carry the heat, so more scattering can raise them.", "The carriers' speed along a direction is only its part that way, and the figures that name no direction are of the mean.", "Branches are counted from the lowest at each wavevector.", "The phonons' mesh has 270 wavevectors, and a listed mode's share of the heat is that of all its equivalent wavevectors together. The modes nearest Γ also stand for the longer waves that the mesh misses, so their shares, and those of the lowest frequencies, depend on the mesh.", "Tunnelling between branches is in the conductivity, and is left out of the shares of the heat and of the medians.", "The grains' walls are taken to scatter every phonon. The values by axis within one grain have the bulk crystal's tunnelling.", "An element's sites are numbered in the order in which the structure lists them.", "Wavevectors q are in the reciprocal axes of the conventional cell. After ≡ comes the shortest equivalent one.", "The remaining notes are on the crystal's structure and ground state.", "In a wide-gap oxide of Ti, V, Nb, Ta, Mo or W, the gap in r²SCAN is typically 0 to 15% below the measured edge of absorption, by our tests."], "values": {"conductivity_W_per_m_K": 2.5, "conductivity_by_axis_W_per_m_K": {"a": 4.1, "b": 1.4, "c": 1.9}, "isotopically_pure_conductivity_W_per_m_K": 2.5, "conductivity_in_100_nm_grains_W_per_m_K": 2.1, "conductivity_by_axis_within_one_100_nm_grain_W_per_m_K": {"a": 3.8, "b": 0.87, "c": 1.8}, "frequency_below_which_heat_is_carried_in_100_nm_grains_cm-1": {"50%": 96, "90%": 347}, "percent_of_heat_by_the_lowest_three_branches_in_100_nm_grains": 27, "lattice_thermal_diffusivity_mm2_per_s": 1.1, "isochoric_heat_capacity_MJ_per_m3_K": 2.2, "heat_carriers": {"median_free_path_nm": 5.2, "median_speed_km_per_s": 2.4, "median_lifetime_ps": 2.9, "percent_of_heat_capacity_that_carries_half_the_heat": 3.0}, "heat_carriers_along_the_best_direction": {"median_speed_km_per_s": 2.3, "median_lifetime_ps": 1.4, "percent_of_heat_capacity_that_carries_half_the_heat": 3.5}, "heat_carriers_along_the_worst_direction": {"median_speed_km_per_s": 3.0, "median_lifetime_ps": 59, "percent_of_heat_capacity_that_carries_half_the_heat": 0.03}, "frequency_below_which_heat_is_carried_cm-1": {"50%": 79, "90%": 323}, "percent_of_heat_by_frequency_cm-1": {"0 to 50": 33, "50 to 100": 26, "100 to 150": 15, "150 to 200": 7, "200 to 250": 4, "250 to 300": 3, "300 to 350": 4, "350 to 400": 3, "400 to 450": 2, "over 450": 4}, "percent_of_heat_by_branch": {"1": 8, "2": 22, "3": 8, "4": 4, "5": 5, "6": 3, "7 to 66": 50}, "modes_that_carry_the_most_heat": [{"branch": 2, "at": "q = (0, 1/3, 0)", "equivalent_wavevectors": 2, "frequency_cm-1": 13, "speed_km_per_s": 3.0, "lifetime_ps": 300, "percent_of_heat": 8.7}, {"branch": 2, "at": "q = (1/9, 1/3, 0)", "equivalent_wavevectors": 4, "frequency_cm-1": 38, "speed_km_per_s": 3.6, "lifetime_ps": 15, "percent_of_heat": 3.4}, {"branch": 2, "at": "q = (1/9, 0, 0)", "equivalent_wavevectors": 2, "frequency_cm-1": 38, "speed_km_per_s": 3.8, "lifetime_ps": 23, "percent_of_heat": 3.4}, {"branch": 3, "at": "q = (0, 1/3, 0)", "equivalent_wavevectors": 2, "frequency_cm-1": 18, "speed_km_per_s": 4.3, "lifetime_ps": 40, "percent_of_heat": 2.3}, {"branch": 2, "at": "q = (0, 2/3, 0)", "equivalent_wavevectors": 2, "frequency_cm-1": 24, "speed_km_per_s": 2.7, "lifetime_ps": 60, "percent_of_heat": 1.7}, {"branch": 9, "at": "q = (1/9, 1/3, 1/5)", "equivalent_wavevectors": 8, "frequency_cm-1": 90, "speed_km_per_s": 3.9, "lifetime_ps": 3.6, "percent_of_heat": 1.7}, {"branch": 2, "at": "q = (0, 1/3, 1/5)", "equivalent_wavevectors": 4, "frequency_cm-1": 42, "speed_km_per_s": 2.9, "lifetime_ps": 7.6, "percent_of_heat": 1.5}, {"branch": 1, "at": "q = (0, 1/3, 1/5)", "equivalent_wavevectors": 4, "frequency_cm-1": 26, "speed_km_per_s": 2.5, "lifetime_ps": 9.2, "percent_of_heat": 1.3}], "heat_capacity_weighted_anharmonic_linewidth_percent_of_frequency": 3.5, "cubic_forces_at_classical_thermal_displacements_percent_of_harmonic": 15, "four_phonon_percent_of_heat_carrying_phonons_scattering": 9, "tunnelling_percent_of_conductivity": 23}, "structure": {"cell": {"a": 4.018, "b": 27.277, "c": 6.019}, "sites": [["Ba", "4a", 0, 0.0514, 0], ["Ba", "4a", 0, 0.2008, 0.4276], ["Nb", "4a", 0, 0.3364, 0.451], ["Nb", "4a", 0, 0.4389, 0.9934], ["O", "4a", 0, 0.0531, 0.5242], ["O", "4a", 0, 0.1527, 0.9833], ["O", "4a", 0, 0.2873, 0.6632], ["O", "4a", 0, 0.2968, 0.2116], ["O", "4a", 0, 0.3906, 0.7828], ["O", "4a", 0, 0.403, 0.2788], ["O", "4a", 0, 0.4941, 0.7899]], "relaxed_in": "r²SCAN", "starting_structure": "a guess, made by putting other elements into another crystal's structure, and relaxing or resizing it with learned potentials"}, "ground_state": {"method": "r²SCAN", "program": "dft", "energy_above_hull_meV_per_atom": 10, "magnetic_order": "none"}, "notes_on_the_results": {"notes": ["The conductivity would be 10% higher without four-phonon scattering, and 3% lower in the relaxation-time approximation.", "Tunnelling isn't calculated again for the mean values without four-phonon scattering, with one isotope of each element and in grains, but is held at 0.56 W/(m K).", "By the fitted force constants, the lowest optical mode at Γ is 38 cm⁻¹, moving the atoms mostly along c, with 46% of its kinetic energy on Ba (33% on Ba2 and 13% on Ba1), 35% on Nb (23% on Nb1 and 12% on Nb2) and 19% on O; and the lowest mode of the waves that double the cell, at the zone-boundary point q = (1, 0, 0) ≡ (0, 1, 0), is 23 cm⁻¹, moving the atoms mostly along c, with 55% of its kinetic energy on Ba (50% on Ba2), 29% on Nb (25% on Nb1) and 15% on O. Under 40 cm⁻¹ the fit can be off by tens of cm⁻¹, and can hide a weak instability.", "A separate calculation of its harmonic spectrum, by frozen waves, found no imaginary mode at its own wavevectors."]}, "run_times": {"this_property": ["Drawing of randomly displaced supercells: 2 s on 4 vCPUs (AMD EPYC).", "r²SCAN single point, 60 runs: from 8 s (110 atoms, 2 k-points) to 33 s (110 atoms, 6 k-points) on 16 vCPUs (AMD EPYC), summing to 13 min.", "r²SCAN single point, 14 runs: from 16 s (66 atoms, 3 k-points) to 33 s (88 atoms, 2 k-points) on 4 vCPUs (AMD EPYC), summing to 6.0 min.", "r²SCAN DFPT permittivity and Born charges with their ground state (22 atoms, 40 k-points, further k-points of its own for the field's response): 29 s on 16 vCPUs (AMD EPYC).", "phono3py and FourPhonon, phonon Boltzmann transport with three-phonon scattering and randomly sampled four-phonon processes, after a fit of force constants to given forces (22 atoms, 270 three-phonon q-points): 6.1 min on 16 vCPUs (AMD EPYC).", "Together these used 5.6 vCPU-hours."]}}